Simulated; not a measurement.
{"material": "amorphous Si₅₁Ta₃₂Al₁₇ oxynitride with 35% N", "family": "silicate, aluminate and oxynitride glasses", "design": {"Al": 17, "Mg": 0, "Sr": 0, "La": 0, "Y": 0, "Sc": 0, "Ta": 32, "Ti": 0, "nitrogen": 35}, "nominal_atomic_percent": {"Si": 18.44, "Ta": 11.57, "Al": 6.15, "O": 41.5, "N": 22.35}, "method": "One small cell of this glass, which a learned potential quenched from the melt. r²SCAN in the DFT code relaxed the atoms without spin, in a cell whose volume the potential had set, and HSE06 was run on the result. A gap lies between a cell's highest filled and lowest empty levels at Γ, so tail and defect states count. The formation energy is from the elements' crystals and O₂ and N₂ molecules, with no correction. The quench is many orders of magnitude faster than any real melt's, and the glass has no hydrogen or pores, so a deposited film may be denser or lighter. This composition may crystallise, unmix or lose nitrogen when it is really melted.", "check_against_measurements": "None of these values has been checked against measurements.", "atoms_in_the_cell": {"Al": 5, "N": 18, "O": 33, "Si": 15, "Ta": 9}, "shows_crystalline_order": false, "formation_energy_ev_per_atom": -2.203, "r2scan_gap_ev": 1.701, "hse06_gap_ev": 2.601, "relaxation": {"converged": true, "steps": 15, "energy_change_ev": -0.286, "largest_force_left_ev_per_angstrom": 0.05}, "structure_from_the_learned_potential": {"cubic_cell_side_angstrom": 10.299, "positions_angstrom": {"Al": [[9.874, 0.248, 1.196], [2.288, 5.084, 3.639], [9.802, 2.778, 9.411], [4.596, 1.544, 3.865], [2.503, 2.174, 1.839]], "N": [[1.377, 0.834, 1.09], [3.639, 0.583, 9.689], [2.465, 6.268, 9.9], [6.195, 0.731, 3.594], [4.981, 8.225, 0.114], [6.464, 0.421, 0.83], [7.253, 8.556, 2.516], [5.181, 1.887, 5.616], [5.677, 6.934, 6.048], [5.053, 4.578, 6.406], [6.454, 5.108, 3.789], [1.176, 9.685, 8.727], [4.969, 5.872, 1.195], [8.943, 5.798, 5.344], [6.846, 9.787, 6.068], [8.753, 0.68, 2.652], [3.069, 3.212, 0.24], [2.929, 0.71, 3.868]], "O": [[7.962, 1.869, 5.372], [7.536, 5.498, 7.563], [0.527, 2.014, 8.269], [2.27, 8.635, 0.258], [2.85, 2.964, 5.388], [3.548, 2.765, 7.835], [2.248, 6.069, 2.13], [1.549, 5.926, 4.944], [7.143, 0.295, 8.65], [0.582, 1.979, 4.427], [1.905, 8.541, 4.648], [9.368, 0.142, 7.114], [5.486, 2.314, 9.372], [1.635, 0.65, 6.352], [4.378, 9.12, 5.184], [1.794, 3.706, 2.542], [4.04, 5.257, 3.927], [9.087, 6.595, 2.234], [10.283, 6.575, 8.518], [8.137, 3.187, 9.013], [9.118, 1.501, 0.182], [5.486, 6.064, 8.871], [2.334, 7.371, 7.08], [0.27, 4.112, 10.25], [7.461, 7.0, 0.255], [3.585, 8.547, 2.699], [10.295, 7.828, 6.164], [9.448, 8.858, 0.829], [4.247, 2.769, 2.623], [5.101, 8.993, 7.831], [8.025, 8.221, 7.745], [6.708, 3.44, 1.297], [8.995, 3.773, 3.186]], "Si": [[0.582, 0.544, 7.614], [5.269, 5.577, 4.999], [6.564, 0.966, 5.251], [2.074, 10.24, 10.12], [4.237, 3.044, 6.39], [3.85, 2.279, 9.348], [7.909, 9.813, 7.419], [8.305, 7.854, 1.452], [7.1, 10.204, 2.407], [2.022, 1.558, 5.077], [5.5, 8.666, 6.267], [1.455, 7.364, 5.655], [5.882, 6.769, 10.288], [5.944, 5.742, 7.358], [3.196, 9.309, 4.092]], "Ta": [[8.388, 5.522, 3.644], [5.391, 4.357, 2.286], [8.969, 6.698, 7.104], [3.47, 7.393, 1.206], [5.398, 9.919, 9.573], [7.176, 2.108, 10.226], [1.542, 7.6, 8.783], [9.112, 2.043, 3.894], [1.886, 4.684, 0.612]]}}, "structure_relaxed_by_dft": {"cubic_cell_side_angstrom": 10.299, "positions_angstrom": {"Al": [[9.87, 0.274, 1.192], [2.288, 5.054, 3.655], [9.765, 2.769, 9.386], [4.566, 1.513, 3.804], [2.474, 2.195, 1.797]], "N": [[1.391, 0.812, 1.077], [3.652, 0.614, 9.682], [2.387, 6.272, 9.905], [6.121, 0.656, 3.528], [5.019, 8.191, 0.125], [6.477, 0.378, 0.77], [7.321, 8.538, 2.5], [5.159, 1.86, 5.548], [5.66, 6.901, 6.076], [5.077, 4.528, 6.406], [6.474, 5.176, 3.788], [1.161, 9.69, 8.706], [5.012, 5.849, 1.192], [8.911, 6.287, 5.311], [6.827, 9.761, 6.025], [8.715, 0.767, 2.625], [2.957, 3.218, 0.195], [2.915, 0.657, 3.886]], "O": [[7.915, 1.809, 5.291], [7.545, 5.511, 7.544], [0.532, 2.029, 8.26], [2.314, 8.629, 0.155], [2.827, 2.933, 5.392], [3.585, 2.699, 7.806], [2.292, 6.058, 2.152], [1.578, 5.885, 5.004], [7.043, 0.354, 8.596], [0.582, 1.943, 4.426], [1.926, 8.47, 4.711], [9.324, 0.204, 7.123], [5.455, 2.509, 9.496], [1.609, 0.623, 6.353], [4.396, 9.038, 5.124], [1.757, 3.709, 2.537], [4.052, 5.173, 3.945], [9.15, 6.601, 2.192], [10.213, 6.529, 8.665], [8.095, 3.164, 8.996], [9.092, 1.488, 0.14], [5.495, 6.046, 8.88], [2.582, 7.249, 7.143], [0.195, 4.113, 10.263], [7.515, 6.998, 0.208], [3.514, 8.51, 2.647], [0.316, 7.807, 6.636], [9.478, 8.892, 0.786], [4.22, 2.754, 2.563], [5.077, 8.986, 7.802], [8.047, 8.296, 7.763], [6.778, 3.439, 1.414], [9.039, 3.904, 3.384]], "Si": [[0.554, 0.559, 7.606], [5.279, 5.555, 5.01], [6.512, 0.906, 5.165], [2.081, 10.248, 10.087], [4.245, 3.002, 6.357], [3.844, 2.32, 9.351], [7.854, 9.888, 7.386], [8.369, 7.863, 1.414], [7.079, 10.171, 2.364], [2.013, 1.518, 5.08], [5.486, 8.635, 6.254], [1.608, 7.3, 5.774], [5.935, 6.742, 10.295], [5.928, 5.707, 7.369], [3.185, 9.251, 4.068]], "Ta": [[8.406, 5.675, 3.667], [5.41, 4.359, 2.316], [8.935, 6.757, 7.199], [3.43, 7.341, 1.124], [5.372, 9.878, 9.561], [7.154, 2.138, 10.26], [1.481, 7.624, 8.664], [9.112, 2.075, 3.901], [1.806, 4.702, 0.605]]}}, "run_times": ["a learned potential's quench at 7 K/ps in LAMMPS, 4 melts to a run, 4 runs (398 to 401 atoms): 3,700 to 4,011 s each on 4 vCPUs (AMD EPYC).", "a learned potential's quench of 6 small cells in LAMMPS (80 atoms): 233 s on 4 vCPUs (AMD EPYC).", "r²SCAN relaxation, 6 runs (80 to 81 atoms): 20 to 83 s each on 16 vCPUs (AMD EPYC, Intel Xeon).", "r²SCAN single point, 6 runs (80 to 81 atoms): 5 to 9 s each on 16 vCPUs (AMD EPYC, Intel Xeon).", "HSE06 single point, 6 runs (80 to 81 atoms): 16 to 49 s each on 16 vCPUs (AMD EPYC, Intel Xeon)."]}